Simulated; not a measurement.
{"subject": "a clean grain boundary", "material": "ZrN (rock salt)", "boundary": "Σ19 (331)[1-10] symmetric tilt boundary", "method": "Plane-wave PAW DFT in our DFT code, at 0 K, without vibrations or spin–orbit coupling. The cell is a periodic bicrystal of 52 atoms, with two equivalent boundaries about 14 Å apart. r²SCAN relaxed its atoms (to 0.01 eV/Å, from a shaken start in place of the program's test for saddles) and its third vector, with the other two held at r²SCAN's bulk lattice. The boundary's energy is the bicrystal's excess over the perfect crystal, on the same k-points in the plane. The work of separation is the energy to part one boundary into two faces in 2 times its repeat, so it has no plastic work and no larger reconstruction. The faces are as the cut leaves them, and may keep part of the boundary. They may also be rough, or rebuild within that repeat as they relax. r²SCAN relaxed the faces on a coarser mesh, and their energy is on one as fine as the bicrystal's. Wherever its k-points in the plane aren't the bicrystal's, the work counts from a further single point of the bicrystal on them. The values in PBEsol and RPBE are single points on r²SCAN's structures, scaled evenly to each method's own bulk volume. The bicrystal's mesh has 138 k-points, a Gaussian smearing of 0.15 eV is extrapolated to none, and the smooth cutoff's middle is 510 eV in r²SCAN, 480 eV in PBEsol and 480 eV in RPBE. The search for lower electronic states was on for these energies.", "search": "Potentials only proposed the structures. 3,307 trials, many with annealing, varied the grains' slide and the boundary's number of atoms, in repeats of up to 2 coincidence cells, at the crystal's own composition. Most ran on the learned potential NEP89, and the learned potential PET-MAD ranked the best. The first two searches, which were independent, ended on the same energy. r²SCAN relaxed 5 candidates, and this is the lowest that ended soundly, or the simplest within 0.003 J/m² plus 0.7% of it. The cut is the weaker in r²SCAN of the two weakest that the potential found in 427 trials, in the boundary's own repeat and a larger one. It tried flat and wavy cuts, and others from annealing which side each atom goes to, on a fitted count of broken bonds.", "lab_check": "Our energies of conducting compounds' boundaries have no lab check, as we found no usable measurement.", "our_tests": "These are of samples from all our crystals. Of 62 boundaries searched again, about three times as long and from other seeds, 4 fell by 3 to 5% in energy and no other by over 1%. In 30, grains 1.7 times as thick changed the energy by 1.3% on average (at most 6.5%), and the excess volume by 0.03 Å (10% of its mean). Relaxing 13 again, with no symmetry and the program's own tolerances and test for saddles, left 12 within 0.5%, while one grain of the other transformed. On six, VASP's r²SCAN was within 3% of our DFT code's in the work of separation, and in the energy within 4%, or 0.003 J/m² for a twin of 0.02.", "doubts": ["Its work of separation is an upper bound, as a larger repeat or a further search may find a weaker cut."], "geometry": {"relation": "The upper grain is the lower one turned by 180° about the boundary's normal.", "disorientation_deg": 26.5, "lower_grain's_directions": {"x": "[1-10]", "y": "[11-6]"}, "r²SCAN_lattice_constants_A": [4.586, 4.586, 4.586], "in_series": ["symmetric tilt about [1-10], at 153.5° (the tilt angle, which is 0° on (001))"]}, "boundary_energy_J_m2": {"r²SCAN": 2.195, "PBEsol": 2.416, "RPBE": 1.972}, "work_of_separation_J_m2": {"r²SCAN": 2.73, "PBEsol": 2.94, "RPBE": 2.06}, "agreement": "The methods agree on the sign of the boundary's energy, and span 20% of r²SCAN's value. The methods agree on the sign of the work of separation, and span 32% of r²SCAN's value.", "r²SCAN_plain_faces": {"about": "r²SCAN relaxed the perfect crystal's slab, 14 Å thick or more and in its smallest repeat, at the flat cut on this plane that the potential found weakest. Where the grains' planes differ, it's the mean of their two slabs. They weren't rebuilt, and here lie well above the faces that the boundary's own cut leaves. The work to those faces is the work of that cleaving less the boundary's energy.", "work_of_cleaving_the_perfect_crystal_J_m2": 5.28, "work_of_separation_to_those_faces_J_m2": 3.09}, "r²SCAN_form": {"about": "A bond joins unlike atoms within 2.87 Å, so any between like atoms go uncounted. An atom is disturbed if its nearest shells, of twelve or more atoms, lie, as a root mean square, over a tenth of the shortest bond from their places in either grain. A hole's radius is the distance from its middle to the nearest nucleus. Counts are for one boundary.", "excess_volume_A3_per_A2": 0.62, "repeat_in_coincidence_cells": 1, "repeat's_area_A2": 22.9, "the_boundary's_plane_is": "no mirror or glide plane", "disturbed_atoms_per_nm2": 43.6, "net_bonds_missing_per_nm2": 13.1, "bonds_cut_in_separation_per_nm2": 24.0, "shortest_distances_A": {"bicrystal": {"N–N": 3.03, "N–Zr": 2.13, "Zr–Zr": 2.96}, "bulk": {"N–N": 3.24, "N–Zr": 2.29, "Zr–Zr": 3.24}}, "roomiest_hole's_radius_A": {"bicrystal": 2.19, "bulk": 1.99}}, "r²SCAN_sites": {"about": "The 12 most disturbed of the boundary's unlike sites, and then the bulk's.", "columns": ["element", "height_over_the_boundary_A", "in_each_repeat", "bonds", "shortest_bond_A", "mean_bond_A", "voronoi_volume_A3", "bader_charge_e"], "rows": [["N", -0.69, 1, 5, 2.21, 2.23, 13.3, -1.85], ["Zr", 0.81, 1, 5, 2.21, 2.23, 13.3, 1.83], ["Zr", -0.8, 1, 6, 2.26, 2.36, 13.5, 2.03], ["N", -1.74, 1, 4, 2.13, 2.19, 16.1, -1.77], ["N", 0.94, 1, 6, 2.21, 2.34, 13.0, -1.98], ["Zr", 1.73, 1, 4, 2.25, 2.29, 17.3, 1.34], ["Zr", -2.11, 1, 6, 2.21, 2.26, 11.5, 2.14], ["N", 2.31, 1, 6, 2.23, 2.28, 11.8, -1.97], ["Zr", -3.07, 1, 6, 2.13, 2.25, 11.4, 2.13], ["N", 3.29, 1, 6, 2.25, 2.27, 11.7, -1.97], ["N", -2.51, 1, 6, 2.23, 2.35, 12.7, -1.92], ["Zr", 2.7, 1, 6, 2.29, 2.35, 12.8, 1.8], ["Zr", "bulk", null, 6, 2.29, 2.29, 12.1, 1.98], ["N", "bulk", null, 6, 2.29, 2.29, 12.1, -1.98]]}, "r²SCAN_other_forms": [{"repeat_in_coincidence_cells": 2, "boundary_energy_J_m2": 2.214, "excess_volume_A3_per_A2": 0.62}, {"repeat_in_coincidence_cells": 2, "boundary_energy_J_m2": 2.214, "excess_volume_A3_per_A2": 0.55}], "r²SCAN_structure": {"about": "The relaxed bicrystal, in Cartesian Å. One boundary lies at z = 14.29, and the other at about 0.", "cell": [[3.243, 0.0, 0.0], [-1.621, 7.067, 0.0], [0.0, 0.0, 28.589]], "atoms": ["Zr 0.00 3.08 0.81", "N 0.00 0.87 0.94", "Zr 1.62 5.83 1.73", "N 1.62 3.53 2.31", "Zr 1.62 1.23 2.70", "N 0.00 6.09 3.29", "Zr 0.00 3.90 3.79", "N 0.00 1.66 4.33", "Zr 1.62 6.50 4.84", "N 1.62 4.25 5.39", "Zr 1.62 2.02 5.91", "N 0.00 6.87 6.42", "Zr 0.00 4.64 6.99", "N 0.00 2.40 7.48", "Zr 0.00 0.16 8.00", "N 1.62 5.01 8.57", "Zr 1.62 2.78 9.05", "N 1.62 0.54 9.58", "Zr 0.00 5.40 10.14", "N 0.00 3.14 10.63", "Zr 0.00 0.90 11.22", "N 1.62 5.80 11.79", "Zr 1.62 3.48 12.19", "N 1.62 1.28 12.55", "Zr 0.00 6.29 13.50", "N 0.00 3.98 13.60", "Zr 1.62 3.99 15.11", "N 1.62 6.20 15.24", "Zr 0.00 1.24 16.03", "N 0.00 3.54 16.60", "Zr 0.00 5.83 16.99", "N 1.62 0.97 17.58", "Zr 1.62 3.17 18.09", "N 1.62 5.41 18.63", "Zr 0.00 0.57 19.13", "N 0.00 2.81 19.69", "Zr 0.00 5.05 20.21", "N 1.62 0.20 20.71", "Zr 1.62 2.43 21.28", "N 1.62 4.67 21.77", "Zr 1.62 6.91 22.30", "N 0.00 2.06 22.86", "Zr 0.00 4.29 23.34", "N 0.00 6.53 23.87", "Zr 1.62 1.66 24.43", "N 1.62 3.93 24.92", "Zr 1.62 6.17 25.52", "N 0.00 1.27 26.08", "Zr 0.00 3.59 26.48", "N 0.00 5.79 26.85", "Zr 1.62 0.78 27.79", "N 1.62 3.09 27.90"]}, "notes_on_the_results": {"doubts": ["In r²SCAN, PBEsol and RPBE the cleaved cell is spin-polarised."]}, "run_times": ["search for the boundary's low forms, on the learned potential NEP89 (in LAMMPS) and the learned potential PET-MAD, 2 runs: 714 to 725 s each on 16 vCPUs (Intel Xeon).", "r²SCAN relaxation of the bulk, in our DFT code (2 atoms): 17 s on 16 vCPUs (AMD EPYC).", "r²SCAN relaxation of one form of the boundary, with single points of it and of the perfect crystal, in our DFT code, 5 runs (48 to 96 atoms): 207 to 557 s each on 16 vCPUs (AMD EPYC, AMD EPYC 9755, Intel Xeon, Intel Xeon 6975P-C).", "r²SCAN single points of the bicrystal and the perfect crystal, in our DFT code, 3 runs (52 to 96 atoms): 570 to 2,981 s each on 16 vCPUs (AMD EPYC, Intel Xeon).", "search for the weakest cut, on the learned potential PET-MAD, 2 runs (52 to 104 atoms): 33 to 103 s each on 16 vCPUs (AMD EPYC, Intel Xeon).", "r²SCAN relaxation and single point of the cleaved cell, in our DFT code, 3 runs (28 to 52 atoms): 785 to 3,643 s each on 16 vCPUs (AMD EPYC).", "search for the weakest cut, by annealing on broken bonds and then on the learned potential PET-MAD, 2 runs (52 to 104 atoms): 80 to 100 s each on 16 vCPUs (Intel Xeon).", "r²SCAN relaxation and single point of the cleaved cell, in our DFT code, 2 runs (104 atoms): 219 to 264 s each on one H100.", "r²SCAN single point of the bicrystal, on the k-points of its wider cleaved cell, in our DFT code (52 atoms): 26 s on one H100.", "PBEsol relaxation of the bulk, in our DFT code (2 atoms): 16 s on 16 vCPUs (AMD EPYC).", "PBEsol single points of the bicrystal and the perfect crystal, in our DFT code (28 atoms): 686 s on 16 vCPUs (Intel Xeon).", "PBEsol single point of the cleaved cell, in our DFT code (104 atoms): 65 s on one H100.", "PBEsol single point of the bicrystal, on the k-points of its wider cleaved cell, in our DFT code (52 atoms): 20 s on one H100.", "RPBE relaxation of the bulk, in our DFT code (2 atoms): 15 s on 16 vCPUs (AMD EPYC).", "RPBE single points of the bicrystal and the perfect crystal, in our DFT code (52 atoms): 284 s on 16 vCPUs (AMD EPYC).", "RPBE single point of the cleaved cell, in our DFT code (104 atoms): 59 s on one H100.", "RPBE single point of the bicrystal, on the k-points of its wider cleaved cell, in our DFT code (52 atoms): 20 s on one H100.", "search for the perfect crystal's weakest flat cut, on the learned potential PET-MAD (28 atoms): 25 s on 8 vCPUs (AMD EPYC)."]}